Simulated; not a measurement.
{"material": "I4/mmm TaNi₂(110) on P6₃/m Si₃N₄(0001)", "family": "metals on semiconductors and insulators", "design": {"substrate": "Si3N4", "film": "TaNi2", "fit": 1}, "method": "One abrupt interface between two stoichiometric slabs in vacuum, at 0 K, with the film strained to the substrate. Indices are on the axes of each space group's standard setting. Each crystal was relaxed beforehand in r²SCAN+rVV10 in VASP. The learned potential PET-MAD ranked its faces and endings, and with D3 chose the arrangement, and but for magnetic metals and some other magnets set the film's thinning and inner displacements and each slab's far face, which DFT holds as they are. r²SCAN+rVV10 in our DFT code (PAW, 480 eV, dipole correction) relaxed up to 6 Å on each side of the interface, and the same atoms of each slab alone, for up to three pairs of endings. The values are those of the pair with the highest work of separation less the cost of its two cuts, which is the potential's less what the bare slabs gain in DFT. Band edges are those of the unstrained bulk crystals in HSE06, plus any spin–orbit shift from r²SCAN in VASP, lined up by the atoms' potentials in each slab's middle, and followed to the interface along any field there.", "check_against_measurements": {"summary": "The barriers were compared with published measurements on 249 pairs, whatever face was measured and with a pair's two barriers related by its measured gap, and were 0.45 eV off for electrons and 0.53 for holes (root mean square), with the largest misses on wide gaps. Their differences between two substrates under one metal beat predicting none, though for electrons only narrowly without the gaps of over 5 eV, but those between two metals on one substrate didn't: they were 0.44 eV off against 0.38, though 70% of those measured at 0.2 eV or more had the right sign. The works were compared with those of 62 pairs, mostly from liquid drops on ceramics or glass and then raised by 28% (the median by which the solid metals' calculated surface energies exceed their liquids' measured surface tensions), and were 0.76 J/m² too high on average, most of all on nitrides, SiC and diamond, and their differences were worse than predicting none (1.04 against 0.54 J/m²). The dipole is unchecked. Where two metals' barriers were calculated to differ by 0.65 eV or more, the measured difference was typically a third of that, so a ranking of metals is the calculation's, and may not hold in real contacts. The 25 electron barriers that were calculated at 0.6 eV or less, with 1.5 eV or more for holes, were 0.5 eV too low on average. About a fifth of the library was added after this comparison: most of its magnets, ordered alloys and semimetals, every crystal of over 24 atoms, and those with Pr, Nd or a noble gas. Eleven electron barriers with those metals, seven of them Cr's, were then 0.77 eV off, or 0.43 without Cr on BN, which was 2.2 eV too low. Three more were stopped unfinished.", "properties": {"electron barrier": {"bar": "missed, with an error in a change of substrate of 0.63 eV, against a bar of 0.40 and 1.31 for predicting no change", "least_change_taken_as_resolved": "0.65 eV"}, "hole barrier": {"bar": "missed, with an error in a change of substrate of 0.80 eV, against a bar of 0.40 and 1.71 for predicting no change", "least_change_taken_as_resolved": "0.8 eV"}}, "failed": {"a barrier's change between two metals on one substrate": "an error of 0.44 eV, against a bar of 0.40 and 0.38 for predicting no change", "work of separation": "an error in a change of 1.04 J/m², against a bar of 0.45 and 0.54 for predicting no change"}}, "known_limit": "Against measurements of liquid metals on crystals with a gap, this method's works of separation did worse than predicting no change. They are those of ideal, clean faces, and can be many times the measured ones, above all on diamond, SiC and nitrides.", "warnings": ["Nothing tests how far the two crystals would react in time, or whether this interface could be grown. Other faces, endings or oxygen contents can give very different values."], "substrate": {"formula": "Si3N4", "space_group": "P6_3/m", "lattice_lengths_A": [7.597, 7.597, 2.903], "face": "(0001)", "cells_in_the_ending": 1, "outer_planes_before_relaxing": "Si₃N₄, Si₃N₄ at 1.5 Å, Si₃N₄ at 2.9 Å", "on_the_relaxed_bare_face": "each element's outermost atom lies at a depth of 0.0 Å for N and 0.5 Å for Si", "hse06_gap_eV": 5.79, "r2scan_rvv10_gap_without_spin_orbit_coupling_eV": 4.97, "spin_orbit_coupling_included": false, "bare_ionisation_energy_eV": 6.82, "bare_electron_affinity_eV": 1.03}, "film": {"formula": "TaNi2", "space_group": "I4/mmm", "lattice_lengths_A": [3.135, 3.135, 7.807], "face": "(110)", "cells_in_the_ending": 1, "outer_planes_before_relaxing": "TaNi₂, TaNi₂ at 2.2 Å", "on_the_relaxed_bare_face": "each element's outermost atom lies at a depth of 0.0 Å for Ta and 0.1 Å for Ni", "note": "The lattice lengths are the unstrained crystal's, and the bare levels the strained film's.", "bare_work_function_eV": 4.9}, "fit": "3 cells of TaNi₂(110) on 1 of Si₃N₄(0001), with [3-31] along [11-20], in 50.0 Å² and 145 atoms; the film is strained by −1.1% and −2.7% in the plane and +1.4% along its normal", "values": {"electron_barrier_eV": 4.16, "hole_barrier_eV": 1.63, "work_of_separation_J_per_m2": 4.13, "shortest_distance_across_A": 1.96, "interface_dipole_eV": -0.29}, "standard_errors": {}, "definitions": {"electron_barrier_eV": "The substrate's conduction edge less the Fermi level.", "hole_barrier_eV": "The Fermi level less the substrate's valence edge.", "work_of_separation_J_per_m2": "The energy to part the interface into two relaxed slabs, with the film still strained.", "shortest_distance_across_A": "The shortest distance between an atom of the substrate and one of the film.", "interface_dipole_eV": "How far joining raises the film's levels against the substrate's, from where a common vacuum level puts them."}, "search": ["the learned potential PET-MAD, with D3's dispersion, relaxed 32 placings, and has a work of separation of 4.20 J/m² for this one", "Si₃N₄ ends, before relaxing and in one cell of its face, in Si₃N₄, Si₃N₄ at 1.5 Å, Si₃N₄ at 2.9 Å", "TaNi₂ ends, before relaxing and in one cell of its face, in TaNi₂, TaNi₂ at 2.2 Å"], "other_endings": [], "bonding": "shortest distance across 1.96 Å (Ta–N, the film's atom first); contacts within 1.17 times their covalent radii and 0.7 Å of both atoms' shortest: Ta–N 6.0 per nm² at 1.96–1.97 Å, Ni–N 2.0 per nm² at 2.06 Å, Ni–Si 12.0 per nm² at 2.30–2.69 Å, Ta–Si 4.0 per nm² at 2.65–2.66 Å", "structure": {"cell_A": [[7.597, 0.0, 0.0], [-3.799, 6.579, 0.0], [0.0, 0.0, 44.8]], "symbols": "Si Si Si N N N N Si Si Si N N N N Si Si Si N N N N Si Si Si N N N N Si Si Si N N N N Si Si Si N N N N Si Si Si N N N N Si Si Si N N N N Si Si Si N N N N Si Si Si N N N N Si Si Si N N N N Si Si Si N N N N Si Si Si N N N N Ta Ni Ni Ta Ni Ni Ta Ni Ni Ta Ni Ni Ta Ni Ni Ta Ni Ni Ta Ni Ni Ta Ni Ni Ta Ni Ni Ta Ni Ni Ta Ni Ni Ta Ni Ni Ta Ni Ni Ta Ni Ni Ta Ni Ni Ta Ni Ni Ta Ni Ni Ta Ni Ni", "substrate_atoms": 91, "positions_from_the_learned_potential_A": [[0.04, 2.71, 7.44], [-1.48, 5.19, 7.44], [1.43, 5.27, 7.43], [-0.0, 4.39, 6.97], [1.41, 1.93, 7.17], [4.76, 4.4, 7.17], [5.22, 0.26, 7.16], [3.98, 3.91, 8.57], [5.19, 1.18, 8.57], [2.23, 1.5, 8.57], [3.8, 2.19, 8.63], [2.34, 4.55, 8.67], [-1.04, 2.27, 8.67], [-1.32, 6.34, 8.67], [-0.19, 2.65, 10.14], [-1.41, 5.41, 10.14], [1.59, 5.1, 10.14], [-0.0, 4.39, 10.09], [1.38, 1.91, 10.09], [4.76, 4.43, 10.09], [5.25, 0.24, 10.09], [4.01, 3.91, 11.55], [5.18, 1.16, 11.55], [2.21, 1.52, 11.55], [3.8, 2.19, 11.56], [2.42, 4.6, 11.57], [-1.02, 2.19, 11.57], [-1.39, 6.37, 11.57], [-0.22, 2.67, 13.01], [-1.38, 5.43, 13.01], [1.59, 5.06, 13.01], [-0.0, 4.39, 13.01], [1.37, 1.97, 13.01], [4.82, 4.41, 13.01], [5.2, 0.2, 13.01], [4.01, 3.91, 14.46], [5.18, 1.15, 14.46], [2.21, 1.52, 14.46], [3.8, 2.19, 14.46], [2.43, 4.61, 14.46], [-1.02, 2.17, 14.46], [-1.41, 6.38, 14.46], [-0.22, 2.67, 15.91], [-1.38, 5.43, 15.91], [1.59, 5.06, 15.91], [-0.0, 4.39, 15.91], [1.37, 1.97, 15.91], [4.82, 4.41, 15.91], [5.2, 0.2, 15.91], [4.01, 3.91, 17.36], [5.18, 1.15, 17.36], [2.21, 1.52, 17.36], [3.8, 2.19, 17.36], [2.43, 4.61, 17.36], [-1.02, 2.17, 17.36], [-1.41, 6.38, 17.36], [-0.22, 2.67, 18.81], [-1.38, 5.43, 18.81], [1.59, 5.06, 18.81], [-0.0, 4.39, 18.81], [1.37, 1.97, 18.81], [4.82, 4.41, 18.81], [5.2, 0.2, 18.81], [4.02, 3.91, 20.26], [5.18, 1.15, 20.26], [2.21, 1.52, 20.26], [3.8, 2.19, 20.29], [2.43, 4.61, 20.26], [-1.02, 2.17, 20.26], [-1.41, 6.38, 20.25], [-0.22, 2.67, 21.71], [-1.37, 5.44, 21.71], [1.6, 5.05, 21.71], [0.0, 4.38, 21.74], [1.37, 1.99, 21.7], [4.84, 4.4, 21.7], [5.19, 0.19, 21.7], [4.08, 3.9, 23.18], [5.14, 1.1, 23.18], [2.19, 1.58, 23.17], [3.8, 2.2, 23.28], [2.48, 4.56, 23.12], [-1.09, 2.15, 23.12], [-1.38, 6.46, 23.11], [-0.4, 2.67, 24.61], [-1.26, 5.6, 24.61], [1.68, 4.88, 24.62], [-0.0, 4.38, 24.54], [1.26, 2.06, 24.52], [4.95, 4.48, 24.53], [5.18, 0.06, 24.54], [3.47, 3.43, 37.83], [2.2, 5.64, 37.76], [0.95, 3.42, 37.76], [1.57, 2.33, 35.6], [0.29, 4.54, 35.63], [2.84, 4.51, 35.63], [3.47, 3.43, 33.37], [2.2, 5.62, 33.38], [0.94, 3.43, 33.38], [1.53, 2.31, 31.13], [0.25, 4.48, 31.1], [2.78, 4.5, 31.18], [3.48, 3.46, 28.98], [2.27, 5.67, 28.93], [1.0, 3.46, 28.79], [1.43, 2.15, 26.49], [-0.01, 4.38, 26.67], [2.46, 4.44, 26.78], [-0.33, 5.62, 37.83], [2.2, 1.25, 37.76], [-2.85, 5.61, 37.76], [-2.23, 4.52, 35.6], [0.29, 0.15, 35.63], [2.84, 0.12, 35.63], [-0.33, 5.62, 33.37], [2.2, 1.23, 33.38], [-2.86, 5.63, 33.38], [-2.25, 4.5, 31.14], [0.24, 0.1, 31.14], [2.77, 0.1, 31.13], [-0.28, 5.64, 28.88], [2.29, 1.27, 28.88], [-2.76, 5.65, 28.92], [4.95, 4.35, 26.5], [0.02, 0.02, 26.89], [-1.29, 6.53, 26.73], [-0.33, 1.24, 37.83], [-1.6, 3.45, 37.76], [4.75, 1.22, 37.76], [5.37, 0.14, 35.6], [4.09, 2.34, 35.63], [-0.96, 2.32, 35.63], [-0.33, 1.24, 33.37], [-1.59, 3.43, 33.38], [4.74, 1.24, 33.38], [5.33, 0.12, 31.15], [4.03, 2.29, 31.18], [-1.03, 2.3, 31.13], [-0.29, 1.26, 28.93], [-1.52, 3.49, 28.86], [4.85, 1.29, 28.97], [5.16, 0.15, 26.51], [3.81, 2.18, 26.95], [-1.22, 2.24, 26.73]], "relaxed_positions_A": [[0.04, 2.71, 7.44], [-1.48, 5.19, 7.44], [1.43, 5.27, 7.43], [-0.0, 4.39, 6.97], [1.41, 1.93, 7.17], [4.76, 4.4, 7.17], [5.22, 0.26, 7.16], [3.98, 3.91, 8.57], [5.19, 1.18, 8.57], [2.23, 1.5, 8.57], [3.8, 2.19, 8.63], [2.34, 4.55, 8.67], [-1.04, 2.27, 8.67], [-1.32, 6.34, 8.67], [-0.19, 2.65, 10.14], [-1.41, 5.41, 10.14], [1.59, 5.1, 10.14], [-0.0, 4.39, 10.09], [1.38, 1.91, 10.09], [4.76, 4.43, 10.09], [5.25, 0.24, 10.09], [4.01, 3.91, 11.55], [5.18, 1.16, 11.55], [2.21, 1.52, 11.55], [3.8, 2.19, 11.56], [2.42, 4.6, 11.57], [-1.02, 2.19, 11.57], [-1.39, 6.37, 11.57], [-0.22, 2.67, 13.01], [-1.38, 5.43, 13.01], [1.59, 5.06, 13.01], [0.0, 4.39, 13.01], [1.37, 1.97, 13.01], [4.82, 4.41, 13.01], [5.2, 0.2, 13.01], [4.01, 3.91, 14.46], [5.18, 1.15, 14.46], [2.21, 1.52, 14.46], [3.8, 2.19, 14.46], [2.43, 4.61, 14.46], [-1.02, 2.17, 14.46], [-1.41, 6.38, 14.46], [-0.22, 2.67, 15.91], [-1.38, 5.43, 15.91], [1.59, 5.06, 15.91], [0.0, 4.39, 15.91], [1.37, 1.97, 15.91], [4.82, 4.41, 15.91], [5.2, 0.2, 15.91], [4.01, 3.91, 17.36], [5.18, 1.15, 17.36], [2.21, 1.52, 17.36], [3.8, 2.19, 17.36], [2.43, 4.61, 17.36], [-1.02, 2.17, 17.36], [-1.41, 6.38, 17.36], [-0.22, 2.67, 18.81], [-1.38, 5.43, 18.81], [1.59, 5.06, 18.81], [0.0, 4.39, 18.81], [1.37, 1.97, 18.81], [4.82, 4.41, 18.81], [5.2, 0.2, 18.81], [4.02, 3.91, 20.27], [5.18, 1.15, 20.27], [2.21, 1.52, 20.26], [3.8, 2.19, 20.29], [2.43, 4.61, 20.26], [-1.02, 2.17, 20.26], [-1.4, 6.38, 20.26], [-0.22, 2.67, 21.72], [-1.37, 5.45, 21.72], [1.61, 5.05, 21.72], [0.0, 4.39, 21.77], [1.37, 2.0, 21.7], [4.84, 4.4, 21.71], [5.19, 0.19, 21.71], [4.08, 3.9, 23.18], [5.14, 1.11, 23.19], [2.2, 1.59, 23.17], [3.81, 2.2, 23.28], [2.49, 4.56, 23.14], [-1.09, 2.16, 23.14], [-1.38, 6.46, 23.13], [-0.38, 2.69, 24.61], [-1.28, 5.62, 24.63], [1.7, 4.9, 24.64], [0.0, 4.41, 24.57], [1.27, 2.09, 24.53], [4.97, 4.46, 24.54], [5.2, 0.07, 24.56], [3.46, 3.43, 37.88], [2.18, 5.63, 37.81], [0.93, 3.41, 37.81], [1.55, 2.33, 35.65], [0.27, 4.53, 35.69], [2.82, 4.5, 35.68], [3.46, 3.43, 33.43], [2.19, 5.62, 33.43], [0.93, 3.43, 33.43], [1.52, 2.31, 31.15], [0.27, 4.49, 31.14], [2.79, 4.51, 31.24], [3.42, 3.43, 29.01], [2.21, 5.63, 28.97], [0.91, 3.42, 28.78], [1.43, 2.12, 26.49], [-0.03, 4.36, 26.63], [2.47, 4.45, 26.79], [-0.34, 5.62, 37.88], [2.18, 1.25, 37.81], [-2.86, 5.61, 37.81], [-2.25, 4.52, 35.65], [0.27, 0.15, 35.69], [2.82, 0.12, 35.68], [-0.34, 5.62, 33.43], [2.19, 1.23, 33.43], [-2.87, 5.62, 33.43], [-2.25, 4.5, 31.16], [0.25, 0.11, 31.18], [2.78, 0.12, 31.16], [-0.34, 5.6, 28.89], [2.22, 1.24, 28.9], [-2.83, 5.62, 28.95], [4.93, 4.34, 26.5], [0.04, 0.02, 26.91], [-1.28, 6.53, 26.74], [-0.34, 1.24, 37.88], [-1.61, 3.44, 37.81], [4.73, 1.22, 37.81], [5.35, 0.13, 35.65], [4.07, 2.34, 35.69], [-0.98, 2.31, 35.68], [-0.34, 1.23, 33.43], [-1.61, 3.42, 33.43], [4.73, 1.24, 33.43], [5.33, 0.12, 31.19], [4.05, 2.3, 31.24], [-1.01, 2.32, 31.18], [-0.36, 1.23, 28.94], [-1.62, 3.44, 28.85], [4.76, 1.24, 29.05], [5.17, 0.15, 26.52], [3.83, 2.16, 27.0], [-1.2, 2.24, 26.73]], "largest_force_eV_per_A": 0.05}, "run_times": ["structure search with the learned potential PET-MAD and D3 (145 atoms): 501 s on 16 vCPUs (AMD EPYC).", "r²SCAN+rVV10 potentials and edges of a bulk crystal in our DFT code (14 atoms): 7 s on 16 vCPUs (AMD EPYC).", "HSE06 band edges of a bulk crystal in our DFT code (14 atoms): 12 s on 16 vCPUs (AMD EPYC).", "r²SCAN+rVV10 relaxation of a slab in our DFT code, 3 runs (54 to 145 atoms): 87 to 719 s each on 16 vCPUs (AMD EPYC, Intel Xeon).", "r²SCAN+rVV10 single point of a slab in our DFT code, 3 runs (54 to 145 atoms): 86 to 787 s each on 16 vCPUs (AMD EPYC, Intel Xeon)."]}